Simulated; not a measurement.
{"series": "Local modes of P_i in zinc-blende InP, by charge", "what_changes": "the charge", "about": "These values are gathered from the members' own records, and the series may have further members that aren't given here. A pair of members is compared in the methods that have both. The methods disagree on it if two put it in opposite orders, each by more than any stated margin, and it's otherwise too close to tell if one is within that margin. Signs are counted likewise. A percentage is null where the mean size is within the margin. Agreement between methods doesn't show that they're right.", "quantities": [{"quantity": "the harmonic wavenumber of the highest local vibrational mode of the defect's light atoms and their neighbours, in cm⁻¹", "methods_and_checks": ["Plane-wave PAW DFT in VASP, by finite displacements, in cells of 64 to 224 sites. Each method relaxes the defect itself, on one fixed lattice. A mode counts as local only outside the host's phonon bands, so a defect with none may still vibrate faster than one whose mode lies in a gap between them. Another method's value is for the mode that is highest in r²SCAN, though it may not be that method's own highest. It's r²SCAN's value times their ratio, which may be from a smaller cell or fewer k-points. A small v is a vacancy. For modes of heavier atoms, r²SCAN passed a check against 45 measured lines in semiconductors, with none in an oxide. It found no mode for one. Its harmonic values of the rest were 2.0% off on average and 9% at worst, and its changes between defects in one host were 8% off, with the right sign in 269 of the 270 that were over 3%. HSE06 was about 2% off, and PBEsol and RPBE 3 to 4% too low."], "members": [{"member": "-1", "note": "In r²SCAN it lies 42% above the host's phonon bands. The light atom with the largest share is P (49%), which is nearest to P at 2.17 Å and In at 2.44 Å. It's sensitive to the cell's size.", "r²SCAN": 486.0, "PBEsol": 453.0, "RPBE": 459.0}, {"member": "0", "note": "In r²SCAN it lies 54% above the host's phonon bands. The light atom with the largest share is P (50%), which is nearest to P at 2.13 Å and In at 2.44 Å.", "r²SCAN": 527.0, "HSE06": 529.0, "PBEsol": 484.0, "RPBE": 494.0}, {"member": "+1", "note": "In r²SCAN it lies 27% above the host's phonon bands. The light atom with the largest share is P (52%), which is nearest to P at 2.23 Å and P at 2.23 Å.", "r²SCAN": 433.0, "HSE06": 446.0, "PBEsol": 423.0, "RPBE": 437.0}, {"member": "+3", "note": "In r²SCAN it lies in the gap between the host's phonon bands, from 179 to 295 cm⁻¹. The light atom with the largest share is P (40%), which is nearest to P at 2.37 Å and P at 2.38 Å. It's sensitive to the cell's size.", "r²SCAN": 262.0, "PBEsol": 265.0, "RPBE": 263.0}], "agreement": {"margin": 10.0, "all methods": {"on_each_member's_sign": {"agree": 4, "disagree": 0}, "on_each_pair's_order": {"agree": 6, "disagree": 0}}, "PBEsol against r²SCAN": {"on_each_member's_sign": {"agree": 4, "disagree": 0}, "on_each_pair's_order": {"agree": 6, "disagree": 0}, "mean_difference": -20.8, "mean_absolute_difference_as_percent_of_the_mean_size": 5.2, "mean_absolute_difference_in_changes_between_members_as_percent_of_their_mean_size": 19.0}, "RPBE against r²SCAN": {"on_each_member's_sign": {"agree": 4, "disagree": 0}, "on_each_pair's_order": {"agree": 6, "disagree": 0}, "mean_difference": -13.8, "mean_absolute_difference_as_percent_of_the_mean_size": 3.8, "mean_absolute_difference_in_changes_between_members_as_percent_of_their_mean_size": 16.4}, "HSE06 against r²SCAN": {"on_each_member's_sign": {"agree": 2, "disagree": 0}, "on_each_pair's_order": {"agree": 1, "disagree": 0}, "mean_difference": 7.5, "mean_absolute_difference_as_percent_of_the_mean_size": 1.6, "mean_absolute_difference_in_changes_between_members_as_percent_of_their_mean_size": 11.7}}}]}